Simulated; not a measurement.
{"series": "Selective deposition: Ti(NMe₂)₄ [tetrakis(dimethylamido)titanium] on a layer of Hacac [acetylacetone (enol)] on each surface", "what_changes": "the surface", "about": "These values are gathered from the members' own records, and the series may have further members that aren't given here. A pair of members is compared in the methods that have both. The methods disagree on it if two put it in opposite orders, each by more than any stated margin, and it's otherwise too close to tell if one is within that margin. Signs are counted likewise. A percentage is null where the mean size is within the margin. Agreement between methods doesn't show that they're right.", "quantities": [{"quantity": "the whole precursor's adsorption energy on the full layer, in eV", "methods_and_checks": ["Plane-wave PAW DFT on slabs in the DFT code. Learned potentials proposed the structures, r²SCAN+rVV10 converged them, and any other method is a single point on those. Energies have no zero-point terms. Each member has the fastest of its searched reactions, by transition-state theory at 250 °C and 10 Pa, so the sort can change along the series. A product can fall back until its by-product leaves, or until a further step uses it up, which is assumed to take a second. An H atom that splits off an arriving molecule on a metal is assumed not to return. The layer is one packing in a small periodic cell, on an ideal slab, and a missing molecule repeats in every cell. A real layer has a range of gaps, and boundaries and dirt, and can spread aside to make room. A co-reactant can also change it, as by hydrolysing a silane's remaining ligands. So these numbers don't say whether a real film grows. No barrier in a layer has been checked against a measurement. Forty cases on layers were searched again, from another seed and with twice the effort. In r²SCAN+rVV10, 76 bound states moved by 0.06 eV on average (5% of the binding), and three were lower by 0.2 to 0.9 eV. 126 reactions' tops moved by 0.15 eV (13% of their mean distance from the gas's level): 12 were lower by 0.2 to 1.3 eV, and 14 higher by 0.2 to 1.0. So the fastest rate at 250 °C moved over a hundredfold on 17 of 75 faces. Both searches share their potentials and their rules for sites, and can miss the same path. These are calculated steps on ideal slabs, and no forecast of whether or where a film grows, even where the methods agree. A rule that we built on such steps called 22 of 50 published cases of selective deposition rightly (44%), where always saying “no selectivity” gets 25."], "members": [{"member": "amorphous Si₃N₄ with 4.3 NH₂ and 4.3 NH per nm²", "r²SCAN+rVV10": -0.73, "rev-vdW-DF2": -0.66, "optB88-vdW": -0.98, "HSE06-D3(BJ)": -0.75, "ωB97M-V": -0.82}, {"member": "amorphous TiO₂ with 4.1 OH per nm²", "r²SCAN+rVV10": -1.06, "rev-vdW-DF2": -0.89, "optB88-vdW": -1.38, "HSE06-D3(BJ)": -1.2}, {"member": "bare Ru(0001)", "r²SCAN+rVV10": -0.92, "rev-vdW-DF2": -0.78, "optB88-vdW": -1.12}], "agreement": {"margin": 0.1, "all methods": {"on_each_member's_sign": {"agree": 3, "disagree": 0}, "on_each_pair's_order": {"agree": 3, "disagree": 0}}, "rev-vdW-DF2 against r²SCAN+rVV10": {"on_each_member's_sign": {"agree": 3, "disagree": 0}, "on_each_pair's_order": {"agree": 3, "disagree": 0}, "mean_difference": 0.127, "mean_absolute_difference_as_percent_of_the_mean_size": 14.0, "mean_absolute_difference_in_changes_between_members_as_percent_of_their_mean_size": 30.3}, "optB88-vdW against r²SCAN+rVV10": {"on_each_member's_sign": {"agree": 3, "disagree": 0}, "on_each_pair's_order": {"agree": 3, "disagree": 0}, "mean_difference": -0.257, "mean_absolute_difference_as_percent_of_the_mean_size": 28.4, "mean_absolute_difference_in_changes_between_members_as_percent_of_their_mean_size": 36.4}, "HSE06-D3(BJ) against r²SCAN+rVV10": {"on_each_member's_sign": {"agree": 2, "disagree": 0}, "on_each_pair's_order": {"agree": 1, "disagree": 0}, "mean_difference": -0.08, "mean_absolute_difference_as_percent_of_the_mean_size": 8.9, "mean_absolute_difference_in_changes_between_members_as_percent_of_their_mean_size": 36.4}}}, {"quantity": "the energy of the fastest reaction's top on the full layer, from the reactants, in eV"}, {"quantity": "the whole precursor's adsorption energy on the layer with one molecule missing, in eV", "methods_and_checks": ["Plane-wave PAW DFT on slabs in the DFT code. Learned potentials proposed the structures, r²SCAN+rVV10 converged them, and any other method is a single point on those. Energies have no zero-point terms. Each member has the fastest of its searched reactions, by transition-state theory at 250 °C and 10 Pa, so the sort can change along the series. A product can fall back until its by-product leaves, or until a further step uses it up, which is assumed to take a second. An H atom that splits off an arriving molecule on a metal is assumed not to return. The layer is one packing in a small periodic cell, on an ideal slab, and a missing molecule repeats in every cell. A real layer has a range of gaps, and boundaries and dirt, and can spread aside to make room. A co-reactant can also change it, as by hydrolysing a silane's remaining ligands. So these numbers don't say whether a real film grows. No barrier in a layer has been checked against a measurement. Forty cases on layers were searched again, from another seed and with twice the effort. In r²SCAN+rVV10, 76 bound states moved by 0.06 eV on average (5% of the binding), and three were lower by 0.2 to 0.9 eV. 126 reactions' tops moved by 0.15 eV (13% of their mean distance from the gas's level): 12 were lower by 0.2 to 1.3 eV, and 14 higher by 0.2 to 1.0. So the fastest rate at 250 °C moved over a hundredfold on 17 of 75 faces. Both searches share their potentials and their rules for sites, and can miss the same path. These are calculated steps on ideal slabs, and no forecast of whether or where a film grows, even where the methods agree. A rule that we built on such steps called 22 of 50 published cases of selective deposition rightly (44%), where always saying “no selectivity” gets 25."], "members": [{"member": "amorphous Si₃N₄ with 4.3 NH₂ and 4.3 NH per nm²", "r²SCAN+rVV10": -0.66, "rev-vdW-DF2": -0.5, "optB88-vdW": -0.79, "HSE06-D3(BJ)": -0.49, "ωB97M-V": -0.64}, {"member": "amorphous TiO₂ with 4.1 OH per nm²", "r²SCAN+rVV10": -0.91, "rev-vdW-DF2": -0.73, "optB88-vdW": -1.16, "HSE06-D3(BJ)": -1.06}, {"member": "bare Ru(0001)", "r²SCAN+rVV10": -1.0, "rev-vdW-DF2": -0.77, "optB88-vdW": -1.07}], "agreement": {"margin": 0.1, "all methods": {"on_each_member's_sign": {"agree": 3, "disagree": 0}, "on_each_pair's_order": {"agree": 2, "disagree": 0, "too_close_to_tell": 1}}, "rev-vdW-DF2 against r²SCAN+rVV10": {"on_each_member's_sign": {"agree": 3, "disagree": 0}, "on_each_pair's_order": {"agree": 2, "disagree": 0, "too_close_to_tell": 1}, "mean_difference": 0.19, "mean_absolute_difference_as_percent_of_the_mean_size": 22.2, "mean_absolute_difference_in_changes_between_members_as_percent_of_their_mean_size": 20.6}, "optB88-vdW against r²SCAN+rVV10": {"on_each_member's_sign": {"agree": 3, "disagree": 0}, "on_each_pair's_order": {"agree": 2, "disagree": 0, "too_close_to_tell": 1}, "mean_difference": -0.15, "mean_absolute_difference_as_percent_of_the_mean_size": 17.5, "mean_absolute_difference_in_changes_between_members_as_percent_of_their_mean_size": 52.9}, "HSE06-D3(BJ) against r²SCAN+rVV10": {"on_each_member's_sign": {"agree": 2, "disagree": 0}, "on_each_pair's_order": {"agree": 1, "disagree": 0}, "mean_difference": 0.01, "mean_absolute_difference_as_percent_of_the_mean_size": 20.4, "mean_absolute_difference_in_changes_between_members_as_percent_of_their_mean_size": 128.0}}}, {"quantity": "the energy of the fastest reaction's top on the layer with one molecule missing, from the reactants, in eV"}]}